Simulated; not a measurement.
{"series": "Thermal ALD from Ru3(CO)12 and AlH3(N(CH3)3)", "what_changes": "the film or its face", "about": "These values are gathered from the members' own records, and the series may have further members that aren't given here. A pair of members is compared in the methods that have both. The methods disagree on it if two put it in opposite orders, each by more than any stated margin, and it's otherwise too close to tell if one is within that margin. Signs are counted likewise. A percentage is null where the mean size is within the margin. Agreement between methods doesn't show that they're right.", "quantities": [{"quantity": "the lowest temperature at which the precursor by itself goes on depositing its metal, or a carbide, nitride, oxide or phosphide of it, in K", "methods_and_checks": ["Our own mean-field simulations of thermal ALD on one face of the film, every 25 °C from 50 to 650 °C, with rate constants from plane-wave DFT: rev-vdW-DF2's structures and vibrations, and each functional's single points. Doses are 10 Pa of the precursor for 2 s and 100 Pa of each co-reactant for 10 s. optB88-vdW is close kin to rev-vdW-DF2, and RPBE has no dispersion, which can give a molecule a false barrier to landing. The model has only the film's own surface and buries free carbon only where a quantity says so, so it can miss the decomposition that ends a real window. It assumes that by-products never return, so that an uphill cycle can run, that a dose of Si or B limits itself, and that just one layer of a compound film can react in a cycle, and mixes freely. It also assumes that H and a co-reactant's own species don't crowd the precursor's, though in DFT's layers they do. Many windows rest on that, so a note gives rev-vdW-DF2's value with shared crowding where it differs. Each cycle has its own list of steps, whose choice can change a carbon-bearing precursor's growth hundreds of times, and decide whether there is any. A full layer can jam, since a step's products need their whole size in it, which can give a false lack of growth. Growth can be very sensitive to those sizes: making one residue 7% smaller cut one cycle's a hundredfold, and giving fragments that differ only in H their own sizes, in place of one, moved some onsets by over 200 K, in several functionals alike. Growth counts as the film's where it's near its composition, the precursor doesn't go on depositing with its residues, and no one foreign solid stays favoured, with over one atom a nm² of its foreign elements on the face, through all the doses (in unlimited growth, the precursor's) of the last cycle, or of most of the last ones where they swing. One usually is after some dose, so a real film may be impure. Growth doesn't count as self-limited where a longer dose of the precursor, or of a co-reactant with Al or Zn, was found to raise the deposit steeply, to several layers. All four functionals put every checked deposition from a halide, a carbonyl or RuO4 too far uphill, by about half of its enthalpy's mean size, so a lack of growth, or etching, may be false even where they agree. This model missed our pass mark against published processes (70% of each outcome right, and temperatures within 50 K, better than guessing their median and 75% in order). So did an earlier version, whose cases guided its changes. It ran at its own doses, on flat faces, and is fitted to no case, but wasn't built blind to any. Growth counted, self-limited or not, at any temperature that the paper tried, unless one foreign solid stayed favoured. The figures are rev-vdW-DF2's. Its new cases are too few for a pass. Of 6 processes that grew the metal, it grew it in 3, but all of those are just old cases with one more dose. In 6 that grew an oxide or a nitride, it grew no metal, but nothing else either. For 7 precursors, its temperatures of decomposition were a mean 219 K from the published ones (42% of the absolute temperature; +162 K with its sign), or 120 K (23%; +40 K) if their carbon can become graphite, against 85 K for guessing their median. Many of the published ones are only upper bounds, and one is disputed. On the old cases, which are no test of the changes, it grew the metal in 19 of the 24 that did (RPBE in 4, and rev-vdW-DF2 in 2 if every adsorbate crowds every other), and wrongly in 3 of the 11 that didn't. It was off by 78 K (16%; +58 K) in 18 lowest reported temperatures of growth, against 47 K for guessing, and by 267 K (50%; +255 K) in 8 of decomposition, or 126 K (24%; +37 K) with graphite, against 86 K. Temperatures outside 50 to 650 °C count as those ends, and without graphite 9 of the 15 precursors didn't decompose below 650 °C. Most of the processes that grew the metal burn the ligands of Ru, Rh or Ir, and none confirms the model's growth from a chloride, or of a silicide or an aluminide. The model also missed our pass mark on published processes for Co, Cu, Ni, Pt, W and four nitrides, with no silicide or aluminide among them. They were listed beforehand, but the model was then changed after runs on closely related cycles, and a few weren't calculated. In rev-vdW-DF2 it grew the metal in 13 of 15 that did (7 if every adsorbate crowds every other, and 4 in RPBE), though two of those were only a Cu precursor's own decomposition. The count stayed at 13 until more of nitrogen's steps were added, which made it 14, but that came after these results had been seen, so the gain is no test. It grew the metal in just 2 of 12 more that had been set aside as poorer tests. It grew a conducting nitride in 2 of 10 that did, and only from 450 °C. Of 28 that gave an oxide, another nitride or nothing, it wrongly grew the conductor in 11 (4 with that crowding), and nothing in 14. With O₂ or O₃ as the only co-reactant, all 12 processes of Co, Cu, Ni and W really gave oxides, but it gave the metal in 7. It was off by a mean 122 K (23% of the absolute temperature; +89 K with its sign) in 11 lowest reported temperatures of growth, most of all on the nitrides, against 79 K for guessing their median. In 11 temperatures of decomposition, many only bounds and none on Cu or Ni, it was off by 264 K (51%; +264 K), or 135 K (26%; +84 K) with graphite, against 66 K. Those figures count as 650 °C the 2 that didn't grow below that, and the 7 that didn't decompose (1 with graphite)."], "members": [{"member": "RuAl(100)", "note": "Any metal from the precursor by itself grows at this compound face's rates, though it would soon cover the face, so such growth may be false. The precursor's carbon has no sink in the model's main runs, so any that stays shuts the face, and limits the growth by assumption. A lack of deposition by the precursor alone, or a window's upper end, is therefore no sign that it's stable. In the other limit, if its carbon can also become graphite with no barrier, which may be too easy, the precursor alone first goes on depositing at 425 °C in rev-vdW-DF2. Only bare C atoms and chains become graphite, so any other fragments can jam the face, and delay that by over 100 K.", "rev-vdW-DF2": 698.0, "r²SCAN+rVV10": 773.0, "optB88-vdW": 698.0, "RPBE": 798.0}, {"member": "RuAl(110)", "note": "Perhaps lower in RPBE. Any metal from the precursor by itself grows at this compound face's rates, though it would soon cover the face, so such growth may be false. The precursor's carbon has no sink in the model's main runs, so any that stays shuts the face, and limits the growth by assumption. A lack of deposition by the precursor alone, or a window's upper end, is therefore no sign that it's stable. In the other limit, if its carbon can also become graphite with no barrier, which may be too easy, the precursor alone first goes on depositing at 150 °C in rev-vdW-DF2. Only bare C atoms and chains become graphite, so any other fragments can jam the face, and delay that by over 100 K.", "rev-vdW-DF2": 423.0, "r²SCAN+rVV10": 473.0, "optB88-vdW": 398.0, "RPBE": 323.0}], "agreement": {"margin": 25.0, "all methods but RPBE": {"on_each_member's_sign": {"agree": 2, "disagree": 0}, "on_each_pair's_order": {"agree": 1, "disagree": 0}}, "all methods": {"on_each_member's_sign": {"agree": 2, "disagree": 0}, "on_each_pair's_order": {"agree": 1, "disagree": 0}}, "r²SCAN+rVV10 against rev-vdW-DF2": {"on_each_member's_sign": {"agree": 2, "disagree": 0}, "on_each_pair's_order": {"agree": 1, "disagree": 0}, "mean_difference": 62.5, "mean_absolute_difference_as_percent_of_the_mean_size": 11.2, "mean_absolute_difference_in_changes_between_members_as_percent_of_their_mean_size": 9.1}, "optB88-vdW against rev-vdW-DF2": {"on_each_member's_sign": {"agree": 2, "disagree": 0}, "on_each_pair's_order": {"agree": 1, "disagree": 0}, "mean_difference": -12.5, "mean_absolute_difference_as_percent_of_the_mean_size": 2.2, "mean_absolute_difference_in_changes_between_members_as_percent_of_their_mean_size": 9.1}, "RPBE against rev-vdW-DF2": {"on_each_member's_sign": {"agree": 2, "disagree": 0}, "on_each_pair's_order": {"agree": 1, "disagree": 0}, "mean_difference": 0.0, "mean_absolute_difference_as_percent_of_the_mean_size": 17.8, "mean_absolute_difference_in_changes_between_members_as_percent_of_their_mean_size": 72.7}}}, {"quantity": "the lowest temperature at which the precursor by itself goes on depositing if its carbon can also become graphite with no barrier, in K", "methods_and_checks": ["Our own mean-field simulations of thermal ALD on one face of the film, every 25 °C from 50 to 650 °C, with rate constants from plane-wave DFT: rev-vdW-DF2's structures and vibrations, and each functional's single points. Doses are 10 Pa of the precursor for 2 s and 100 Pa of each co-reactant for 10 s. optB88-vdW is close kin to rev-vdW-DF2, and RPBE has no dispersion, which can give a molecule a false barrier to landing. The model has only the film's own surface and buries free carbon only where a quantity says so, so it can miss the decomposition that ends a real window. It assumes that by-products never return, so that an uphill cycle can run, that a dose of Si or B limits itself, and that just one layer of a compound film can react in a cycle, and mixes freely. It also assumes that H and a co-reactant's own species don't crowd the precursor's, though in DFT's layers they do. Many windows rest on that, so a note gives rev-vdW-DF2's value with shared crowding where it differs. Each cycle has its own list of steps, whose choice can change a carbon-bearing precursor's growth hundreds of times, and decide whether there is any. A full layer can jam, since a step's products need their whole size in it, which can give a false lack of growth. Growth can be very sensitive to those sizes: making one residue 7% smaller cut one cycle's a hundredfold, and giving fragments that differ only in H their own sizes, in place of one, moved some onsets by over 200 K, in several functionals alike. Growth counts as the film's where it's near its composition, the precursor doesn't go on depositing with its residues, and no one foreign solid stays favoured, with over one atom a nm² of its foreign elements on the face, through all the doses (in unlimited growth, the precursor's) of the last cycle, or of most of the last ones where they swing. One usually is after some dose, so a real film may be impure. Growth doesn't count as self-limited where a longer dose of the precursor, or of a co-reactant with Al or Zn, was found to raise the deposit steeply, to several layers. All four functionals put every checked deposition from a halide, a carbonyl or RuO4 too far uphill, by about half of its enthalpy's mean size, so a lack of growth, or etching, may be false even where they agree. This model missed our pass mark against published processes (70% of each outcome right, and temperatures within 50 K, better than guessing their median and 75% in order). So did an earlier version, whose cases guided its changes. It ran at its own doses, on flat faces, and is fitted to no case, but wasn't built blind to any. Growth counted, self-limited or not, at any temperature that the paper tried, unless one foreign solid stayed favoured. The figures are rev-vdW-DF2's. Its new cases are too few for a pass. Of 6 processes that grew the metal, it grew it in 3, but all of those are just old cases with one more dose. In 6 that grew an oxide or a nitride, it grew no metal, but nothing else either. For 7 precursors, its temperatures of decomposition were a mean 219 K from the published ones (42% of the absolute temperature; +162 K with its sign), or 120 K (23%; +40 K) if their carbon can become graphite, against 85 K for guessing their median. Many of the published ones are only upper bounds, and one is disputed. On the old cases, which are no test of the changes, it grew the metal in 19 of the 24 that did (RPBE in 4, and rev-vdW-DF2 in 2 if every adsorbate crowds every other), and wrongly in 3 of the 11 that didn't. It was off by 78 K (16%; +58 K) in 18 lowest reported temperatures of growth, against 47 K for guessing, and by 267 K (50%; +255 K) in 8 of decomposition, or 126 K (24%; +37 K) with graphite, against 86 K. Temperatures outside 50 to 650 °C count as those ends, and without graphite 9 of the 15 precursors didn't decompose below 650 °C. Most of the processes that grew the metal burn the ligands of Ru, Rh or Ir, and none confirms the model's growth from a chloride, or of a silicide or an aluminide. The model also missed our pass mark on published processes for Co, Cu, Ni, Pt, W and four nitrides, with no silicide or aluminide among them. They were listed beforehand, but the model was then changed after runs on closely related cycles, and a few weren't calculated. In rev-vdW-DF2 it grew the metal in 13 of 15 that did (7 if every adsorbate crowds every other, and 4 in RPBE), though two of those were only a Cu precursor's own decomposition. The count stayed at 13 until more of nitrogen's steps were added, which made it 14, but that came after these results had been seen, so the gain is no test. It grew the metal in just 2 of 12 more that had been set aside as poorer tests. It grew a conducting nitride in 2 of 10 that did, and only from 450 °C. Of 28 that gave an oxide, another nitride or nothing, it wrongly grew the conductor in 11 (4 with that crowding), and nothing in 14. With O₂ or O₃ as the only co-reactant, all 12 processes of Co, Cu, Ni and W really gave oxides, but it gave the metal in 7. It was off by a mean 122 K (23% of the absolute temperature; +89 K with its sign) in 11 lowest reported temperatures of growth, most of all on the nitrides, against 79 K for guessing their median. In 11 temperatures of decomposition, many only bounds and none on Cu or Ni, it was off by 264 K (51%; +264 K), or 135 K (26%; +84 K) with graphite, against 66 K. Those figures count as 650 °C the 2 that didn't grow below that, and the 7 that didn't decompose (1 with graphite)."], "members": [{"member": "RuAl(100)", "note": "Any metal from the precursor by itself grows at this compound face's rates, though it would soon cover the face, so such growth may be false. The precursor's carbon has no sink in the model's main runs, so any that stays shuts the face, and limits the growth by assumption. A lack of deposition by the precursor alone, or a window's upper end, is therefore no sign that it's stable. In the other limit, if its carbon can also become graphite with no barrier, which may be too easy, the precursor alone first goes on depositing at 425 °C in rev-vdW-DF2. Only bare C atoms and chains become graphite, so any other fragments can jam the face, and delay that by over 100 K.", "rev-vdW-DF2": 698.0, "r²SCAN+rVV10": 773.0, "optB88-vdW": 698.0, "RPBE": 798.0}, {"member": "RuAl(110)", "note": "Perhaps lower in RPBE. Any metal from the precursor by itself grows at this compound face's rates, though it would soon cover the face, so such growth may be false. The precursor's carbon has no sink in the model's main runs, so any that stays shuts the face, and limits the growth by assumption. A lack of deposition by the precursor alone, or a window's upper end, is therefore no sign that it's stable. In the other limit, if its carbon can also become graphite with no barrier, which may be too easy, the precursor alone first goes on depositing at 150 °C in rev-vdW-DF2. Only bare C atoms and chains become graphite, so any other fragments can jam the face, and delay that by over 100 K.", "rev-vdW-DF2": 423.0, "r²SCAN+rVV10": 473.0, "optB88-vdW": 398.0, "RPBE": 323.0}], "agreement": {"margin": 25.0, "all methods but RPBE": {"on_each_member's_sign": {"agree": 2, "disagree": 0}, "on_each_pair's_order": {"agree": 1, "disagree": 0}}, "all methods": {"on_each_member's_sign": {"agree": 2, "disagree": 0}, "on_each_pair's_order": {"agree": 1, "disagree": 0}}, "r²SCAN+rVV10 against rev-vdW-DF2": {"on_each_member's_sign": {"agree": 2, "disagree": 0}, "on_each_pair's_order": {"agree": 1, "disagree": 0}, "mean_difference": 62.5, "mean_absolute_difference_as_percent_of_the_mean_size": 11.2, "mean_absolute_difference_in_changes_between_members_as_percent_of_their_mean_size": 9.1}, "optB88-vdW against rev-vdW-DF2": {"on_each_member's_sign": {"agree": 2, "disagree": 0}, "on_each_pair's_order": {"agree": 1, "disagree": 0}, "mean_difference": -12.5, "mean_absolute_difference_as_percent_of_the_mean_size": 2.2, "mean_absolute_difference_in_changes_between_members_as_percent_of_their_mean_size": 9.1}, "RPBE against rev-vdW-DF2": {"on_each_member's_sign": {"agree": 2, "disagree": 0}, "on_each_pair's_order": {"agree": 1, "disagree": 0}, "mean_difference": 0.0, "mean_absolute_difference_as_percent_of_the_mean_size": 17.8, "mean_absolute_difference_in_changes_between_members_as_percent_of_their_mean_size": 72.7}}}, {"quantity": "the width of the film's window of self-limited growth up to 400 °C, in K (25 for each temperature in it)", "methods_and_checks": ["Our own mean-field simulations of thermal ALD on one face of the film, every 25 °C from 50 to 650 °C, with rate constants from plane-wave DFT: rev-vdW-DF2's structures and vibrations, and each functional's single points. Doses are 10 Pa of the precursor for 2 s and 100 Pa of each co-reactant for 10 s. optB88-vdW is close kin to rev-vdW-DF2, and RPBE has no dispersion, which can give a molecule a false barrier to landing. The model has only the film's own surface and buries free carbon only where a quantity says so, so it can miss the decomposition that ends a real window. It assumes that by-products never return, so that an uphill cycle can run, that a dose of Si or B limits itself, and that just one layer of a compound film can react in a cycle, and mixes freely. It also assumes that H and a co-reactant's own species don't crowd the precursor's, though in DFT's layers they do. Many windows rest on that, so a note gives rev-vdW-DF2's value with shared crowding where it differs. Each cycle has its own list of steps, whose choice can change a carbon-bearing precursor's growth hundreds of times, and decide whether there is any. A full layer can jam, since a step's products need their whole size in it, which can give a false lack of growth. Growth can be very sensitive to those sizes: making one residue 7% smaller cut one cycle's a hundredfold, and giving fragments that differ only in H their own sizes, in place of one, moved some onsets by over 200 K, in several functionals alike. Growth counts as the film's where it's near its composition, the precursor doesn't go on depositing with its residues, and no one foreign solid stays favoured, with over one atom a nm² of its foreign elements on the face, through all the doses (in unlimited growth, the precursor's) of the last cycle, or of most of the last ones where they swing. One usually is after some dose, so a real film may be impure. Growth doesn't count as self-limited where a longer dose of the precursor, or of a co-reactant with Al or Zn, was found to raise the deposit steeply, to several layers. All four functionals put every checked deposition from a halide, a carbonyl or RuO4 too far uphill, by about half of its enthalpy's mean size, so a lack of growth, or etching, may be false even where they agree. This model missed our pass mark against published processes (70% of each outcome right, and temperatures within 50 K, better than guessing their median and 75% in order). So did an earlier version, whose cases guided its changes. It ran at its own doses, on flat faces, and is fitted to no case, but wasn't built blind to any. Growth counted, self-limited or not, at any temperature that the paper tried, unless one foreign solid stayed favoured. The figures are rev-vdW-DF2's. Its new cases are too few for a pass. Of 6 processes that grew the metal, it grew it in 3, but all of those are just old cases with one more dose. In 6 that grew an oxide or a nitride, it grew no metal, but nothing else either. For 7 precursors, its temperatures of decomposition were a mean 219 K from the published ones (42% of the absolute temperature; +162 K with its sign), or 120 K (23%; +40 K) if their carbon can become graphite, against 85 K for guessing their median. Many of the published ones are only upper bounds, and one is disputed. On the old cases, which are no test of the changes, it grew the metal in 19 of the 24 that did (RPBE in 4, and rev-vdW-DF2 in 2 if every adsorbate crowds every other), and wrongly in 3 of the 11 that didn't. It was off by 78 K (16%; +58 K) in 18 lowest reported temperatures of growth, against 47 K for guessing, and by 267 K (50%; +255 K) in 8 of decomposition, or 126 K (24%; +37 K) with graphite, against 86 K. Temperatures outside 50 to 650 °C count as those ends, and without graphite 9 of the 15 precursors didn't decompose below 650 °C. Most of the processes that grew the metal burn the ligands of Ru, Rh or Ir, and none confirms the model's growth from a chloride, or of a silicide or an aluminide. The model also missed our pass mark on published processes for Co, Cu, Ni, Pt, W and four nitrides, with no silicide or aluminide among them. They were listed beforehand, but the model was then changed after runs on closely related cycles, and a few weren't calculated. In rev-vdW-DF2 it grew the metal in 13 of 15 that did (7 if every adsorbate crowds every other, and 4 in RPBE), though two of those were only a Cu precursor's own decomposition. The count stayed at 13 until more of nitrogen's steps were added, which made it 14, but that came after these results had been seen, so the gain is no test. It grew the metal in just 2 of 12 more that had been set aside as poorer tests. It grew a conducting nitride in 2 of 10 that did, and only from 450 °C. Of 28 that gave an oxide, another nitride or nothing, it wrongly grew the conductor in 11 (4 with that crowding), and nothing in 14. With O₂ or O₃ as the only co-reactant, all 12 processes of Co, Cu, Ni and W really gave oxides, but it gave the metal in 7. It was off by a mean 122 K (23% of the absolute temperature; +89 K with its sign) in 11 lowest reported temperatures of growth, most of all on the nitrides, against 79 K for guessing their median. In 11 temperatures of decomposition, many only bounds and none on Cu or Ni, it was off by 264 K (51%; +264 K), or 135 K (26%; +84 K) with graphite, against 66 K. Those figures count as 650 °C the 2 that didn't grow below that, and the 7 that didn't decompose (1 with graphite)."], "members": [{"member": "RuAl(100)", "note": "Any metal from the precursor by itself grows at this compound face's rates, though it would soon cover the face, so such growth may be false. The precursor's carbon has no sink in the model's main runs, so any that stays shuts the face, and limits the growth by assumption. A lack of deposition by the precursor alone, or a window's upper end, is therefore no sign that it's stable. In the other limit, if its carbon can also become graphite with no barrier, which may be too easy, the precursor alone first goes on depositing at 425 °C in rev-vdW-DF2. Only bare C atoms and chains become graphite, so any other fragments can jam the face, and delay that by over 100 K. No calculated solid limits how fast AlH3 can leave, so that volatility is assumed.", "rev-vdW-DF2": 0.0, "r²SCAN+rVV10": 0.0, "optB88-vdW": 0.0, "RPBE": 0.0}, {"member": "RuAl(110)", "note": "Any metal from the precursor by itself grows at this compound face's rates, though it would soon cover the face, so such growth may be false. The precursor's carbon has no sink in the model's main runs, so any that stays shuts the face, and limits the growth by assumption. A lack of deposition by the precursor alone, or a window's upper end, is therefore no sign that it's stable. In the other limit, if its carbon can also become graphite with no barrier, which may be too easy, the precursor alone first goes on depositing at 150 °C in rev-vdW-DF2. Only bare C atoms and chains become graphite, so any other fragments can jam the face, and delay that by over 100 K.", "rev-vdW-DF2": 0.0, "r²SCAN+rVV10": 0.0, "optB88-vdW": 0.0, "RPBE": 0.0}], "agreement": {"margin": 25.0, "all methods but RPBE": {"on_each_member's_sign": {"agree": 0, "disagree": 0, "too_close_to_tell": 2}, "on_each_pair's_order": {"agree": 0, "disagree": 0, "too_close_to_tell": 1}}, "all methods": {"on_each_member's_sign": {"agree": 0, "disagree": 0, "too_close_to_tell": 2}, "on_each_pair's_order": {"agree": 0, "disagree": 0, "too_close_to_tell": 1}}, "r²SCAN+rVV10 against rev-vdW-DF2": {"on_each_member's_sign": {"agree": 0, "disagree": 0, "too_close_to_tell": 2}, "on_each_pair's_order": {"agree": 0, "disagree": 0, "too_close_to_tell": 1}, "mean_difference": 0.0, "mean_absolute_difference_as_percent_of_the_mean_size": null, "mean_absolute_difference_in_changes_between_members_as_percent_of_their_mean_size": null}, "optB88-vdW against rev-vdW-DF2": {"on_each_member's_sign": {"agree": 0, "disagree": 0, "too_close_to_tell": 2}, "on_each_pair's_order": {"agree": 0, "disagree": 0, "too_close_to_tell": 1}, "mean_difference": 0.0, "mean_absolute_difference_as_percent_of_the_mean_size": null, "mean_absolute_difference_in_changes_between_members_as_percent_of_their_mean_size": null}, "RPBE against rev-vdW-DF2": {"on_each_member's_sign": {"agree": 0, "disagree": 0, "too_close_to_tell": 2}, "on_each_pair's_order": {"agree": 0, "disagree": 0, "too_close_to_tell": 1}, "mean_difference": 0.0, "mean_absolute_difference_as_percent_of_the_mean_size": null, "mean_absolute_difference_in_changes_between_members_as_percent_of_their_mean_size": null}}}]}